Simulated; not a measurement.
{"series": "S at the Σ9 (221)[1-10] symmetric tilt boundary of fcc metals", "what_changes": "the host", "about": "These values are gathered from the members' own records, and the series may have further members that aren't given here. A pair of members is compared in the methods that have both. The methods disagree on it if two put it in opposite orders, each by more than any stated margin, and it's otherwise too close to tell if one is within that margin. Signs are counted likewise. A percentage is null where the mean size is within the margin. Agreement between methods doesn't show that they're right.", "quantities": [{"quantity": "segregation energy, in eV: the guest's lowest form at the boundary less its lowest in the bulk, so negative where it's bound", "methods_and_checks": [{"for": ["Ni"], "about": "In our tests on 14 cases in metals, twice the area moved the lowest segregation energy by 0.04 eV on average (6% of the mean size, and at most 0.20 eV), and the change in the work of separation by 0.05 eV on average (5% of the mean size, and at most 0.39 eV). Harder searches on other potentials found a form over 0.05 eV lower, in the bulk or at the boundary, in none of 40 random cases, and on the faces in 1 of 40. This sort missed its lab check, of segregation energies in metals. Differences between guests' enthalpies in one metal were off by 0.43 eV, or 139% of their measured size. The median of three of our higher-energy boundaries stood for a polycrystal. Ours is the lowest site's energy at 0 K, while a measurement is made hot, and averages over many sites."}, {"for": ["Cu", "Rh", "Ag", "Ir"], "about": "r²SCAN relaxations, from a learned potential's search, with the other methods as single points on those structures, scaled to their own lattices. They're at 0 K, with one guest in a small periodic cell. In our tests on 14 cases in metals, twice the area moved the lowest segregation energy by 0.04 eV on average (6% of the mean size, and at most 0.20 eV), and the change in the work of separation by 0.05 eV on average (5% of the mean size, and at most 0.39 eV). Harder searches on other potentials found a form over 0.05 eV lower, in the bulk or at the boundary, in none of 40 random cases, and on the faces in 1 of 40. This sort missed its lab check, of segregation energies in metals. Differences between guests' enthalpies in one metal were off by 0.43 eV, or 139% of their measured size. The median of three of our higher-energy boundaries stood for a polycrystal. Ours is the lowest site's energy at 0 K, while a measurement is made hot, and averages over many sites."}], "members": [{"member": "Ni"}, {"member": "Cu", "r²SCAN": -0.75, "PBEsol": -0.69, "RPBE": -0.6}, {"member": "Rh", "r²SCAN": -1.64, "PBEsol": -1.69, "RPBE": -1.48}, {"member": "Ag", "r²SCAN": -0.38, "PBEsol": -0.43, "RPBE": -0.34}, {"member": "Ir", "r²SCAN": -1.55, "PBEsol": -1.48, "RPBE": -1.37}]}, {"quantity": "change in the ideal work of separation, in eV for each guest, when the boundary is parted into two free faces, with the guest in its lowest form on or just under either face", "methods_and_checks": [{"for": ["Ni"], "about": "In our tests on 14 cases in metals, twice the area moved the lowest segregation energy by 0.04 eV on average (6% of the mean size, and at most 0.20 eV), and the change in the work of separation by 0.05 eV on average (5% of the mean size, and at most 0.39 eV). Harder searches on other potentials found a form over 0.05 eV lower, in the bulk or at the boundary, in none of 40 random cases, and on the faces in 1 of 40. This sort passed its lab check, of the sign of a guest's effect on cohesion in metals. Most of those measurements are loose, and the size of the change is unchecked."}, {"for": ["Cu", "Rh", "Ag", "Ir"], "about": "r²SCAN relaxations, from a learned potential's search, with the other methods as single points on those structures, scaled to their own lattices. They're at 0 K, with one guest in a small periodic cell. In our tests on 14 cases in metals, twice the area moved the lowest segregation energy by 0.04 eV on average (6% of the mean size, and at most 0.20 eV), and the change in the work of separation by 0.05 eV on average (5% of the mean size, and at most 0.39 eV). Harder searches on other potentials found a form over 0.05 eV lower, in the bulk or at the boundary, in none of 40 random cases, and on the faces in 1 of 40. This sort passed its lab check, of the sign of a guest's effect on cohesion in metals. Most of those measurements are loose, and the size of the change is unchecked."}], "members": [{"member": "Ni"}, {"member": "Cu", "r²SCAN": -1.76, "PBEsol": -1.61, "RPBE": -1.55}, {"member": "Rh", "note": "In r²SCAN, on the faces, the cell without the guest is magnetic, which may be an artefact.", "r²SCAN": -1.88, "PBEsol": -1.8, "RPBE": -1.88}, {"member": "Ag", "r²SCAN": -0.95, "PBEsol": -0.96, "RPBE": -0.81}, {"member": "Ir", "r²SCAN": -3.6, "PBEsol": -3.48, "RPBE": -3.45}]}]}